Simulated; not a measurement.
{"material": "P6₃/mmc La(0001) on Pmmm KAuO₂(011)", "family": "metals on semiconductors and insulators", "design": {"substrate": "KAuO2", "film": "La", "fit": 1}, "method": "Our DFT code. r²SCAN+rVV10 with PAW at 480 eV and a dipole correction, on two stoichiometric slabs that meet at one interface, in vacuum. A metal's slab is about 12 Å thick, and another's about 18 to 22 Å, or less in the densest crystals. The learned potential PET-MAD, with D3, thins the strained film, relaxes each slab's far face, and searches the placings of a few stored endings. It moves a magnetic metal, and some other magnets, only as a whole, and those thin as a usual metal does. For up to three pairs of endings, DFT then relaxes up to 6 Å on each side of the interface, with the rest of the film rigid, and the same atoms of each slab alone. The values are those of the pair with the highest work of separation less the cost of its two cuts, which is the potential's less what the bare slabs gain in DFT. Band edges are the unstrained bulk crystals' in HSE06, plus spin–orbit shifts from r²SCAN in VASP where an element is as heavy as Cu (in a magnet, only with Se, Br, Te or I). They are lined up by the atoms' potentials in each slab's middle, and followed to the interface along any field there. Where a metal's carriers enter r²SCAN's own bands, they are read just behind the relaxed atoms. The crystals were relaxed once beforehand in VASP's r²SCAN+rVV10, and PET-MAD ranked their faces.", "check_against_measurements": {"summary": "The barriers were compared with published measurements on 249 pairs, whatever face was measured and with a pair's two barriers related by its measured gap, and were 0.45 eV off for electrons and 0.53 for holes (root mean square), with the largest misses on wide gaps. Their differences between two substrates under one metal beat predicting none, though for electrons only narrowly without the gaps of over 5 eV, but those between two metals on one substrate didn't: they were 0.44 eV off against 0.38, though 70% of those measured at 0.2 eV or more had the right sign. The works were compared with those of 62 pairs, mostly from liquid drops on ceramics or glass and then raised by 28% (the median by which the solid metals' calculated surface energies exceed their liquids' measured surface tensions), and were 0.76 J/m² too high on average, most of all on nitrides, SiC and diamond, and their differences were worse than predicting none (1.04 against 0.54 J/m²). The dipole is unchecked. Where two metals' barriers were calculated to differ by 0.65 eV or more, the measured difference was typically a third of that, so a ranking of metals is the calculation's, and may not hold in real contacts. The 25 electron barriers that were calculated at 0.6 eV or less, with 1.5 eV or more for holes, were 0.5 eV too low on average. About a fifth of the library was added after this comparison: most of its magnets, ordered alloys and semimetals, every crystal of over 24 atoms, and those with Pr, Nd or a noble gas. Eleven electron barriers with those metals, seven of them Cr's, were then 0.77 eV off, or 0.43 without Cr on BN, which was 2.2 eV too low. Three more were stopped unfinished.", "properties": {"electron barrier": {"bar": "missed, with an error in a change of substrate of 0.63 eV, against a bar of 0.40 and 1.31 for predicting no change", "least_change_taken_as_resolved": "0.65 eV"}, "hole barrier": {"bar": "missed, with an error in a change of substrate of 0.80 eV, against a bar of 0.40 and 1.71 for predicting no change", "least_change_taken_as_resolved": "0.8 eV"}}, "failed": {"a barrier's change between two metals on one substrate": "an error of 0.44 eV, against a bar of 0.40 and 0.38 for predicting no change", "work of separation": "an error in a change of 1.04 J/m², against a bar of 0.45 and 0.54 for predicting no change"}}, "known_limit": "Against measurements of liquid metals on crystals with a gap, this method's works of separation did worse than predicting no change. They are those of ideal, clean faces, and can be many times the measured ones, above all on diamond, SiC and nitrides.", "no_result": "In the learned potential PET-MAD the two crystals' atoms mix at once, so the search found no abrupt interface.", "run_times": ["r²SCAN+rVV10 potentials and edges of a bulk crystal in our DFT code (4 atoms): 5 s on 16 vCPUs (AMD EPYC).", "HSE06 band edges of a bulk crystal in our DFT code (4 atoms): 8 s on 16 vCPUs (Intel Xeon)."]}